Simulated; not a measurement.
{"formula": "EuCl2·2H2O", "space_group": "C2/c", "property": "effective masses", "method": {"name": "r²SCAN+rVV10 without spin–orbit coupling or phonons, as the bare bands' conductivity masses, averaged over each edge's carriers at 300 K", "program": "The DFT code and BoltzTraP2 26.3.1", "known_error": "Our tests don't cover masses that fail their checks, or that are from a gap under 0.1 eV."}, "notes": ["Values are capped at 50 mₑ. A heavier mass is only rough, and the interpolation's noise can make it far too light.", "r²SCAN+rVV10 puts europium's filled 4f states too high, so the holes here may be theirs where a real crystal's aren't.", "The remaining notes are on the crystal's structure and ground state.", "r²SCAN can make the volume of a compound of divalent Eu 5% too small.", "r²SCAN puts europium's filled 4f states too high, so the real gap may be much wider than r²SCAN's.", "r²SCAN+rVV10 can choose the wrong magnetic order, or give one to a crystal that really has none."], "caution": "Some of these results are doubtful; see the notes after them.", "values": {"electron_mass_mₑ": null, "hole_mass_mₑ": null}, "structure": {"cell": {"a": 11.59, "b": 6.316, "c": 6.597, "beta": 106.19}, "sites": [["Eu", "4e", 0, 0.2428, 0.25], ["O", "8f", 0.109, 0.0829, 0.9732], ["H", "8f", 0.1221, 0.1962, 0.8792], ["H", "8f", 0.1898, 0.0448, 0.0574], ["Cl", "8f", 0.1474, 0.4075, 0.6554]], "relaxed_in": "r²SCAN+rVV10", "starting_structure": "a guess, made by putting other elements into another crystal's structure, and relaxing or resizing it with learned potentials"}, "ground_state": {"method": "r²SCAN+rVV10", "program": "dft", "energy_above_hull_meV_per_atom": 0, "magnetic_order": "ferromagnetic", "kind_of_order_is_decided_in_this_method": false}, "notes_on_the_results": {"notes": ["Carrier masses, by BoltzTraP2 on the DFT code's bands in r²SCAN+rVV10 without spin–orbit coupling, whose gap is 1.31 eV. They are averaged over the carriers in all of a band edge's valleys at 300 K, with one relaxation time. Below, k is in the reciprocal axes of the conventional cell. The figures in these notes are only a guide, and aren't given as values.", "Electrons, whose edge lies at Γ: 0.39 mₑ at 4° from [10−1] and 0.41 across that direction, with a harmonic mean of 0.40. Within the layers the mass runs from 0.40 mₑ along c to 0.41 along b, with a harmonic mean of 0.41. Their density-of-states mass, that of one band with both spins which would hold as many carriers as all their valleys do, is 0.25 mₑ. At the edge's own wavevector, the next band of its spin lies 1.27 eV higher. Among the states within 0.1 eV of the edge, that vertical distance falls to about 1.12 eV. The other spin's edge lies about 0.25 eV higher.", "Holes, whose edge lies at the zone-boundary point k = (1, 0, 0): 330 mₑ along c, 590 along b and 1500 normal to the bc plane, with a harmonic mean of 560. Within the layers the mass runs from 330 mₑ along c to 590 along b, with a harmonic mean of 430. Their band comes within 0.02 eV of that edge at Γ, where the gap counts as direct. Their density-of-states mass, that of one band with both spins which would hold as many carriers as all their valleys do, is 69 mₑ. At the edge's own wavevector, the next band of its spin lies 0.02 eV lower. Among the states within 0.1 eV of the edge, that vertical distance falls to zero. The other spin's edge lies about 4.45 eV lower.", "The interpolation failed our checks on a uniform k-mesh of 288 points, so these masses are from one of 1,859, with any finer points near the band edges.", "These masses aren't settled, since they fail our usual checks: the holes' interpolated slopes are too far from the calculated ones.", "The remaining notes are on the crystal's structure and ground state.", "The magnetic order is undecided, since the lowest states are too close to rank with confidence.", "The gap depends on the order: in r²SCAN+rVV10 and on the same k-points, another state, with opposed spins and no net moment, has a gap that is 0.11 eV wider."]}, "run_times": {"this_property": ["r²SCAN+rVV10 single point with band energies, 24 runs (18 atoms, 6×6×6 k-mesh, spin-polarised): from 11 s (bands at 5 k-points) to 47 s (bands at 883 k-points) on 16 vCPUs, summing to 11 min.", "BoltzTraP2, band interpolation and Boltzmann transport (18 atoms, 16 bands, 267 irreducible k-points): 30 s on 4 vCPUs (Intel Xeon).", "BoltzTraP2, band interpolation and Boltzmann transport, 2 runs (18 atoms, 16 bands): 1.9 min (667 irreducible k-points) and 7.9 min (1,874 irreducible k-points) on 32 vCPUs.", "Together these used 8.1 vCPU-hours."]}}